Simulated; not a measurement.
{"formula": "CmP5", "space_group": "P2_1/m", "property": "magnetic ground state among collinear orders", "method": {"name": "r²SCAN", "program": "dft", "known_error": "On compounds of Ce, Yb and the actinides in our tests, it told rightly whether a magnet has a net moment or is an antiferromagnet in 29 of 41, and gave moments to 30 of 43 that have no magnetic order."}, "notes": ["The moments are spins alone, and a site's is that within a sphere whose radius is about 0.4 of its atom's shortest bond.", "The values with spin–orbit coupling rest on a further run, with no atom moved and the spins started along c. All the others leave it out.", "Nearly all the compounds of Cm from which the hull is built are copies of like elements' compounds, so a missing competing phase is likelier than usual."], "caution": "Some of these results are doubtful; see the notes after them.", "values": {"magnetic_order": "antiferromagnetic", "kind_of_order_is_decided_in_this_method": true, "net_moment_μB_per_formula_unit": 0.0, "site_moments_μB": {"Cm": [6.81, -6.81]}, "with_spin_orbit": {"sizes_of_spin_moments_μB": {"Cm": 6.65}}, "without_it_on_the_same_k_points": {"sizes_of_spin_moments_μB": {"Cm": 6.82}}, "list_of_orders": [{"order": "the ground state's order (spins opposed in all of the Cm–Cm pairs at 5.01 Å, none at 5.02 Å and all at 5.42 Å)", "energy_meV_per_magnetic_atom": -2.3}, {"order": "spins opposed in all of the Cm–Cm pairs at 5.01 Å, none at 5.02 Å and none at 5.42 Å", "energy_meV_per_magnetic_atom": -1.7}, {"order": "spins opposed in all of the Cm–Cm pairs at 5.01 Å, half at 5.02 Å and all at 5.42 Å", "energy_meV_per_magnetic_atom": -1.3}, {"order": "spins opposed in none of the Cm–Cm pairs at 5.01 Å, all at 5.02 Å and none at 5.42 Å", "energy_meV_per_magnetic_atom": -0.5}, {"order": "parallel spins", "energy_meV_per_magnetic_atom": 0}]}, "structure": {"cell": {"a": 5.006, "b": 9.5, "c": 5.415, "beta": 102.45}, "sites": [["Cm", "2e", 0.0088, 0.25, 0.3508], ["P", "2e", 0.287, 0.25, 0.901], ["P", "4f", 0.2913, 0.5307, 0.402], ["P", "4f", 0.3843, 0.591, 0.0452]], "relaxed_in": "r²SCAN", "starting_structure": "a guess, made by putting other elements into another crystal's structure, with its cell estimated from like compounds, by learned potentials and a fit to DFT's volumes"}, "ground_state": {"method": "r²SCAN", "program": "dft", "energy_above_hull_meV_per_atom": 0}, "notes_on_the_results": {"notes": ["By their coarse meshes of k-points, the list's energies can be several meV off.", "Spins are opposed in all of the Cm–Cm pairs at 5.01 Å and in none at 5.02 Å. The spins form (1 0 −1) layers 1.3 to 2.8 Å apart, two up and two down.", "This is the lowest state found from 12 collinear starts. The list's distances and energies, per Cm, are from rougher runs with fewer k-points, on the structure relaxed from parallel spins. With the full k-points, and relaxed only where that promised a gain, this state lies 2.3 meV per Cm below parallel spins. Relaxing this order promised next to no gain, so its structure is the one to which the parallel start relaxed. The list leaves out further states, from −0.5 up.", "In r²SCAN, a gap as narrow as this crystal's is often half the real one, or less."]}}